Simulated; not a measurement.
{"formula": "ScNi4", "space_group": "C2/m", "property": "Bader charges", "method": {"name": "r²SCAN, with Bader's analysis of the density", "program": "our DFT code", "known_error": "In our tests on over 100 crystals, our DFT code's and VASP's mean charges of an element differed by 0.01 e in the median, and by about 0.3 e at most, in perchlorates, where our DFT code's match a calculation with all the electrons."}, "notes": ["Sites are numbered by element in the order of the structure's list, and are given only where an element's atoms differ by 0.05 e or more.", "A Bader charge is not an oxidation state: in a salt it's usually smaller, and in an alloy it also counts how the atoms share the space.", "Our own script averages the atoms' charges, and gives any maximum of the density on a bond between two like atoms of a non-metal or metalloid to those atoms.", "Electrons between the atoms, as in an electride, count as an atom's unless the density has a maximum there."], "caution": "The crystal's structure or ground state is in some doubt; see the notes after the results.", "values": {"mean_charges_e": {"Sc": 1.62, "Ni": -0.4}, "charges_of_unlike_sites_e": {"Sc1": 1.66, "Sc2": 1.6, "Ni1": -0.37, "Ni2": -0.38, "Ni3": -0.46, "Ni4": -0.38}, "mean_basin_volumes_Å3": {"Sc": 10.3, "Ni": 13.0}}, "structure": {"cell": {"a": 4.678, "b": 8.126, "c": 9.98, "beta": 99.52}, "sites": [["Sc", "2a", 0, 0, 0], ["Sc", "4i", 0.1276, 0, 0.3556], ["Ni", "4g", 0, 0.3332, 0], ["Ni", "4i", 0.4279, 0, 0.7995], ["Ni", "8j", 0.1405, 0.3322, 0.4065], ["Ni", "8j", 0.1822, 0.2512, 0.8003]], "relaxed_in": "r²SCAN", "starting_structure": "a guess, made by putting other elements into another crystal's structure, and relaxing or resizing it with learned potentials"}, "ground_state": {"method": "r²SCAN", "program": "our DFT code", "energy_above_hull_meV_per_atom": 0, "magnetic_order": "ferromagnetic", "kind_of_order_is_decided_in_this_method": false}, "notes_on_the_results": {"notes": ["The remaining notes are on the crystal's structure and ground state.", "The magnetic order is undecided, since the lowest states are too close to rank with confidence. DFT often gives a metal weak moments that the real one lacks, so this one's may not be real."]}, "run_times": {"this_property": ["Our DFT code, r²SCAN single point with Bader charges (15 atoms, 600 k-points, spin-polarised): 1.9 min on 16 vCPUs (AMD EPYC)."]}}